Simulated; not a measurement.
{"film": "amorphous Ga–Zn oxide (Ga:Zn = 5:1)", "defect": "one F in place of an O", "series": "F atoms in place of O in amorphous Ga–Zn oxide (Ga:Zn = 5:1), from site to site", "method": "Plane-wave PAW DFT in our DFT code, at the one k-point (¼, ¼, ¼) and at the film's own fixed lattice. r²SCAN found the structures, with the middle of a smooth cutoff at 330 eV in the searches and then at 540 eV. HSE06, DD-PBE0 and HISS are single points at those structures, at 510 eV. DD-PBE0 has 1/ε∞ = 0.309 of exact exchange, by the film's calculated ε∞, and HISS is a double range-separated hybrid. An even number of electrons was relaxed without spin, and then tested for a lower magnetic state in r²SCAN, but not in the hybrids. \"HSE06, relaxed\" is no single point, but has each structure converged again in HSE06. At each charge DFT relaxed starting structures about the site. Where a first round of those gave a form of the wanted sort, with an even number of electrons, a learned potential proposed more. The lowest form of that sort was taken, which needn't be the lowest in the cell. Where hops were searched, it then settled, step by step, into any lower minimum that it reaches with its charge kept, either over less than 0.2 eV or, if that minimum is no hop away, by a way no higher than its lowest hop. The film wasn't annealed about it. At +1 it's the ion F⁻ at the chosen O's site, or within 2.5 Å of it. At −1, r²SCAN searched for a form that traps two further electrons on metals, of which one lies within 4.2 Å of that site or of the ion. Where there is none, or the level (+1/−1) lies over the conduction edge, it's a shallow donor as far as this search shows, and any such trap is at most metastable. Its starts had the ion at or beside its site, so that form and level are for an ion that has had no time to diffuse away. Parting into a neutral vacancy and a distant ion is often lower, and is estimated apart, where both were calculated. That adds the vacancy's formation energy to that of the added ion that is its cell's lowest in r²SCAN, with no interaction or barrier. Charge 0 wasn't searched, since all three traps of one electron that we tested gave it to the band in a larger cell. A hop moves the defect by over 1.5 Å, or changes which anions are bonded to each other. It keeps its charge all the way, and in r²SCAN has a barrier back of at least 0.15 eV. Ways on which the charge leaves for a band weren't aimed at, and don't count. A move of under 2.5 Å counts only if the ion both loses a metal and gains one. Changing places with an O was hardly searched. A hop may only cross the void that it's in, and leaving that can take several times as much, so the lowest doesn't show how mobile it is. Its hops were aimed at places between the film's atoms. Most leave its own site vacant, though an O may move in. Those by way of a second vacancy, which may be far lower, weren't searched. A hop's barrier is r²SCAN's highest saddle over the start, with no zero-point energy or correction for images. Where it has several, those within 0.1 eV of that one were tested too, and some lower ones, as where its prefactor is large. Its rate adds the waiting time over any of them that lengthens the wait by a quarter or more in some method. An untested one may still be the slowest. A rate is along that one way, and counts no time in any minimum but the start. A hop's end may fall further. A single hop may be undone, so these aren't the activation energies of diffusion. Climbing-image nudged elastic bands (NEBs) ran towards the likeliest neighbouring minima. A saddle was sought at each hump, and any that converged was relaxed down both sides, until saddles, or NEBs with no hump, joined the two ends, or a few rounds had run. The lowest hops found are given, with each sort of end in turn. Rates are from harmonic transition-state theory with quantum modes and no thermal expansion, times Skodje and Truhlar's tunnelling factor for a parabolic barrier. A prefactor is one saddle's rate divided by exp(−barrier/kT), so it includes the zero-point energy, which the barrier leaves out. Every method's rate has r²SCAN's prefactor, in which any other mode within 15 cm⁻¹ of zero counts as 15. The modes are the whole cell's, at the lower cutoff. Structures and charges are r²SCAN's. A way that was still unjoined after a few rounds of NEBs was dropped, unless those put it under every joined hop, in which case more were run. In, Ga and Zn count as bonded to O, F or N within 2.65, 2.35 and 2.5 Å, and to Cl within 0.35 more. Two anions are bonded within 2.1 Å, or 2.3 with Cl. A metal's count of O leaves out an added O₂. Its bond to O is broken or made if it passes that length by 0.15 Å on both sides.", "film's_making": "The film is modelled by 8 cubic, periodic and stoichiometric cells of 174 atoms, with no surface and no hydrogen of their own. A learned potential cooled each from a melt, at 10 K/ps from 1,900 to 700 K, at no pressure. r²SCAN relaxed the cells to zero pressure, though a cube keeps a shear stress of about 1 GPa, and aged them: it put a vacancy (neutral, and +2) or a proton at each O, or a hydride beside each metal atom, relaxed, undid that and relaxed again, and kept any form that was over 0.04 eV lower with no O–O or metal–metal bond. A wider search can still find lower ones. A sputtered or ALD film isn't made so, and its structure may differ.", "known_errors": "At 14 sites of seven such defects in two compositions, r²SCAN's search was repeated with about twice the starts and paths. Two, of F and Cl in an O's place, found lower starts and hadn't ended. Of the others' 14 lowest barriers, eight stayed within 0.05 eV, and six fell, by 3 to 23%, so a lower hop is often missed. Converged again in cells four times as large, in r²SCAN at the lower cutoff, 13 barriers moved by 0.06 eV (root mean square; 4% of their mean), and one of them by about 20%. Another, which moves 26 atoms, didn't converge there. At the same structures, 94 r²SCAN barriers, none of them O₂'s, differed in VASP by 0.05 eV (root mean square; 4% of their mean), and the oxide ion's by 9%. Against the RPA at the same structures, 131 barriers of F, Cl, N₂ and the oxide ion differed by 8% in r²SCAN, 4% in HSE06, 5% in DD-PBE0 and 14% in HISS (root mean squares, over their mean of 1.3 eV). These defects' prefactors weren't tested, and nor was the harmonic approximation.", "lab_check": "We know of no measured barrier or rate that is surely this defect's, so these values are unchecked.", "cell": {"atoms": "Ga60 Zn12 O102", "side_Å": 12.78, "film's_density_g/cm³": 5.2}, "site": "cell 4, site 169 (Ga3), an O that was chosen at random, apart from its cell's others, though its defect then led to a lower form of the cell", "charges": [{"charge": "+1", "start": {"it_is": "a fluoride ion", "its_anions": [{"atom": "F", "its_metals_(and_how_many_O_each_has)": "Ga at 1.90 Å (3 O), Ga at 1.96 Å (4 O)", "Bader_charge_e": -0.78}]}, "search": "36 relaxations at neighbouring places, 15 NEBs and 14 saddles, some of which may be the same", "hops": [{"hop": "F moves to another place", "its_move_Å": 3.78, "its_metals": {"kept": "none", "lost": "Ga2", "gained": "Zn2"}, "from_its_site_at_the_start_and_the_end_Å": [0.3, 3.7], "an_O_ends_within_1_Å_of_where_it_was": false, "saddles_on_the_way": 4, "film's_change": {"furthest_move": "F by 3.78 Å", "move_over_0.5_Å": "1 F, 3 Zn and 4 Ga", "bonds_broken": "1 Ga–O and 4 Zn–O", "bonds_made": "3 Ga–O and 2 Zn–O"}, "saddle": {"its_unstable_mode_moves_most": "F", "its_anions": [{"atom": "F", "its_metals_(and_how_many_O_each_has)": "Zn at 1.92 Å (3 O), Zn at 2.46 Å (3 O)", "Bader_charge_e": -0.8}], "atoms_within_3.5_Å_of_the_moving_F_xyz": "F 0.00 0.00 0.00; Zn 1.39 1.27 0.39; Zn -2.07 -0.25 1.31; O -1.94 -1.76 0.21; Zn -1.92 -1.06 -1.60; O 0.21 2.72 -0.12; O -1.23 1.38 2.11; O 2.98 0.50 -0.24; Ga -1.06 2.39 -1.61; O -2.35 0.90 -1.95; O -0.50 -1.20 -2.91; Ga -0.79 -3.19 0.27; O 0.42 1.86 -2.72", "imaginary_wavenumber_cm⁻¹": 60}, "end": {"it_is": "a fluoride ion", "its_anions": [{"atom": "F", "its_metals_(and_how_many_O_each_has)": "Zn at 1.93 Å (3 O), Zn at 2.07 Å (3 O)", "Bader_charge_e": -0.81}]}, "end_over_the_start_eV": {"r²SCAN": 0.84, "HSE06": 0.87, "DD-PBE0": 0.83, "HISS": 0.75, "HSE06, relaxed": 0.82}, "barrier_eV": {"r²SCAN": 1.01, "HSE06": 1.04, "DD-PBE0": 1.05, "HISS": 1.02, "HSE06, relaxed": 1.05}, "barrier's_range_across_methods": {"eV": 0.04, "percent_of_their_mean": 4}, "zero-point_change_eV": -0.02, "rates": {"100 °C": {"prefactor_THz": 150.0, "log10_of_the_rate_per_second": {"r²SCAN": 0.5, "HSE06": 0.1, "DD-PBE0": 0.0, "HISS": 0.4, "HSE06, relaxed": 0.0}, "range_in_decades": 0.5}, "250 °C": {"prefactor_THz": 160.0, "log10_of_the_rate_per_second": {"r²SCAN": 4.4, "HSE06": 4.2, "DD-PBE0": 4.1, "HISS": 4.4, "HSE06, relaxed": 4.1}, "range_in_decades": 0.4}, "400 °C": {"prefactor_THz": 170.0, "log10_of_the_rate_per_second": {"r²SCAN": 6.6, "HSE06": 6.4, "DD-PBE0": 6.3, "HISS": 6.6, "HSE06, relaxed": 6.4}, "range_in_decades": 0.3}}}], "barriers_of_the_other_hops_that_were_found,_in_r²SCAN_at_the_lower_cutoff_eV": [1.62, 2.13], "notes": ["While its hops were searched, it settled 0.08 eV under the first search's lowest form, in r²SCAN, and they start from there."]}], "note_on_the_runs": "A run of rough relaxations has up to four, with the time of all and the steps of the longest.", "run_times": ["rough r²SCAN relaxations of a search, in our DFT code, 10 runs (174 atoms): 484 to 1,279 s each on 4 vCPUs (AMD EPYC, AMD EPYC 9755, Intel Xeon).", "rough r²SCAN bands, with their saddles and descents, in our DFT code, 15 runs (174 atoms): 233 to 3,261 s each on 4 vCPUs (AMD EPYC, AMD EPYC 9755, Intel Xeon).", "r²SCAN saddle search and single point, in our DFT code (174 atoms): 337 s on 8 vCPUs (AMD EPYC 9755).", "single points in HSE06, DD-PBE0, HISS, with the search for lower states, in our DFT code, 2 runs (174 atoms): 38 s each on one H100.", "HSE06 saddle search and single point, in our DFT code (174 atoms): 29 s on one H100.", "r²SCAN relaxation and single point, in our DFT code (174 atoms): 314 s on 8 vCPUs (Intel Xeon).", "HSE06 relaxation and single point, in our DFT code (174 atoms): 23 s on one H100.", "the whole cell's rough r²SCAN force constants, by finite differences, in our DFT code, 2 runs (174 atoms): 225 to 238 s each on one H100."]}